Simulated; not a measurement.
{"formula": "NbVAl6", "space_group": "P4/mmm", "property": "orbital make-up of the electronic states", "method": {"name": "r²SCAN, with Löwdin's projections of the states", "program": "our DFT code", "known_error": "In our tests on 61 crystals, our DFT code and VASP agreed within 0.05 eV on a centre and 1 point on a share nine times in ten, but another choice of orbitals often changes a share by 10 to 60% of itself, and typically moves a centre by 0.1 eV, or by 0.3 for an early metal's d and 0.7 for a metal's p."}, "notes": ["Our DFT code projects the states on free atoms' orbitals, made orthogonal by Löwdin's method, and our own script averages over energy, so counts and shares are approximate.", "A shell's centre is the mean energy of the middle 80% of its filled states, over all its element's atoms, and its marks are the means around their 10% and 90% points. Its count includes its share of the bonds, so a formally empty shell has one too.", "Energies are from the Fermi level, and states are counted down to −17 eV. A shell may have gaps between its marks, so its centre is a mean and needn't be a level. Weight in a distant band can pull a mark far out, and the centre too.", "Densities of states are of both spins, and are converged to about 5%, except beside narrow peaks and in dips. Those at the Fermi level are averaged over about 0.1 eV, so beside a steep edge they take in its tail.", "The rest of the states lies in shells that aren't named, such as most elements' outer s, or in no orbital, as between the atoms. Most metals' empty p shells aren't projected on, so their neighbours' counts and shares take in part of that weight."], "values": {"filled_shells": {"Nb 4d": {"electrons_per_atom": 4.8, "centre_eV": -2.26, "lower_mark_eV": -5.4, "upper_mark_eV": -0.5}, "V 3d": {"electrons_per_atom": 4.2, "centre_eV": -1.45, "lower_mark_eV": -4.0, "upper_mark_eV": -0.3}, "Al 3p": {"electrons_per_atom": 2.1, "centre_eV": -3.95, "lower_mark_eV": -8.1, "upper_mark_eV": -1.3}}, "states_at_the_fermi_level_per_eV_per_atom": 0.15, "mean_states_per_eV_per_atom_in_ranges_from_the_fermi_level": {"−1.5 to 0 eV": 0.52, "−0.3 to 0 eV": 0.31, "0 to 0.3 eV": 0.066, "0 to 1.5 eV": 0.44}, "shares_at_the_fermi_level_percent": {"V 3d": 50, "Nb 4d": 36, "Al 3p": 10, "the rest": 4}, "states_at_the_fermi_level_per_eV_per_atom_of_its_element": {"Nb 4d": 0.44, "V 3d": 0.61, "Al 3p": 0.019}}, "structure": {"cell": {"a": 3.793, "c": 8.405}, "sites": [["Nb", "1a", 0, 0, 0], ["V", "1d", 0.5, 0.5, 0.5], ["Al", "1b", 0, 0, 0.5], ["Al", "1c", 0.5, 0.5, 0], ["Al", "4i", 0, 0.5, 0.2566]], "relaxed_in": "r²SCAN", "starting_structure": "a guess, made by putting other elements into another crystal's structure, and relaxing or resizing it with learned potentials"}, "ground_state": {"method": "r²SCAN", "program": "our DFT code", "energy_above_hull_meV_per_atom": 6, "magnetic_order": "none"}, "notes_on_the_results": {"notes": ["Within 1.5 eV of the Fermi level the density of states, per eV and atom and averaged over about 0.1 eV, is highest (1.18) at +1.20 eV. Within 1.5 eV of the Fermi level it is lowest (0.060) at +0.15 eV."]}, "run_times": {"this_property": ["Our DFT code, r²SCAN single point with density of states (8 atoms, 405 k-points, 2,312-point k-mesh for the density of states): 26 s on 4 vCPUs (AMD EPYC)."]}}